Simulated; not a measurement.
{"material": "I4₁/amd NbBO₄(100) on Pmc2₁ AlInN₂(010) [wurtzite (10-10)]", "family": "junctions of semiconductors and insulators", "design": {"substrate": "AlInN2", "film": "NbBO4", "fit": 1}, "method": "One abrupt interface between two stoichiometric slabs in vacuum, at 0 K, with the film strained to the substrate. Indices are on the axes of each space group's standard setting. Each crystal was relaxed beforehand in r²SCAN+rVV10 in VASP. The learned potential PET-MAD ranked its faces and endings, and with D3 chose the arrangement, and but for magnetic metals and some other magnets set the film's thinning and inner displacements and each slab's far face, which DFT holds as they are. r²SCAN+rVV10 in our DFT code (PAW, 480 eV, dipole correction) relaxed up to 6 Å on each side of the interface, and the same atoms of each slab alone, for up to three pairs of endings. The values are those of the pair with the highest work of separation less the cost of its two cuts, which is the potential's less what the bare slabs gain in DFT. Band edges are those of the unstrained bulk crystals in HSE06, plus any spin–orbit shift from r²SCAN in VASP, lined up by the atoms' potentials in each slab's middle, and followed to the interface along any field there.", "check_against_measurements": {"summary": "The valence offsets were compared with published measurements on 103 pairs, whatever face was measured, and the conduction offsets on 40, many of them derived from measured gaps. They were 0.91 and 0.93 eV off (root mean square). Half of the valence offsets were within 0.38 eV, but 19 missed by over 1 eV, and the worst by 3.9 eV. Sorted afterwards, those with a face that is said to be made neutral by a partly filled plane, or with a warning of a field, did no better than predicting no change, and those with a gap of over 6 eV were about 1.2 eV off. The work and the dipole are unchecked. About a fifth of the library was added after this comparison: most of its magnets, ordered alloys and semimetals, every crystal of over 24 atoms, and those with Pr, Nd or a noble gas.", "properties": {"valence offset": {"bar": "missed, with a mean error in a change of 0.92 eV, against a bar of 0.35 and 1.76 for predicting no change", "least_change_taken_as_resolved": "0.95 eV"}, "conduction offset": {"bar": "missed, with a mean error in a change of 0.70 eV, against a bar of 0.35 and 1.42 for predicting no change", "least_change_taken_as_resolved": "0.95 eV"}}}, "warnings": ["Under this face, AlInN₂'s ordered cell has planes with unlike shares of In and Al, where a random alloy's are alike. So its bare levels and the values belong to this ordering and ending, and needn't be the alloy's.", "AlInN₂ is a small ordered cell, which stands for a crystal whose mixed atoms are usually disordered. Its gap and band edges may differ from a random one's by a few tenths of an eV.", "Nothing tests how far the two crystals would react in time, or whether this interface could be grown. Other faces, endings or oxygen contents can give very different values."], "substrate": {"formula": "AlInN2", "space_group": "Pmc2_1", "lattice_lengths_A": [3.288, 5.762, 5.368], "face": "(010)", "cells_in_the_ending": 1, "outer_planes_before_relaxing": "InN, AlN at 1.0 Å, AlN at 2.7 Å", "on_the_relaxed_bare_face": "each element's outermost atom lies at a depth of 0.0 Å for N, 0.1 Å for In and 0.8 Å for Al", "hse06_gap_eV": 2.51, "r2scan_rvv10_gap_without_spin_orbit_coupling_eV": 1.75, "spin_orbit_coupling_included": true, "bare_ionisation_energy_eV": 6.04, "bare_electron_affinity_eV": 3.53}, "film": {"formula": "NbBO4", "space_group": "I4_1/amd", "lattice_lengths_A": [6.216, 6.216, 5.482], "face": "(100)", "cells_in_the_ending": 1, "outer_planes_before_relaxing": "O₂, Nb₂B₂O₄ at 1.1 Å, O₂ at 2.2 Å", "on_the_relaxed_bare_face": "each element's outermost atom lies at a depth of 0.0 Å for O, 0.9 Å for B and 1.1 Å for Nb", "note": "The lattice lengths are the unstrained crystal's, and the bare levels the strained film's.", "hse06_gap_eV": 4.3, "r2scan_rvv10_gap_without_spin_orbit_coupling_eV": 3.18, "spin_orbit_coupling_included": true, "bare_ionisation_energy_eV": 8.78, "bare_electron_affinity_eV": 4.47}, "fit": "2 cells of NbBO₄(100) on 4 of AlInN₂(010), with [010] along [10-1], in 70.6 Å² and 272 atoms; the film is strained by +4.5% and −0.9% in the plane and −0.9% along its normal", "values": {"valence_offset_eV": -1.64, "conduction_offset_eV": 0.15, "work_of_separation_J_per_m2": 1.04, "shortest_distance_across_A": 1.91, "interface_dipole_eV": 1.09, "alignment": "between types I and II, as the two conduction edges are nearly level"}, "standard_errors": {}, "definitions": {"valence_offset_eV": "The film's valence edge less the substrate's.", "conduction_offset_eV": "The film's conduction edge less the substrate's.", "work_of_separation_J_per_m2": "The energy to part the interface into two relaxed slabs, with the film still strained.", "shortest_distance_across_A": "The shortest distance between an atom of the substrate and one of the film.", "interface_dipole_eV": "How far joining raises the film's levels against the substrate's, from where a common vacuum level puts them."}, "search": ["the learned potential PET-MAD, with D3's dispersion, relaxed 32 placings, and has a work of separation of 0.99 J/m² for this one", "AlInN₂ ends, before relaxing and in one cell of its face, in InN, AlN at 1.0 Å, AlN at 2.7 Å", "NbBO₄ ends, before relaxing and in one cell of its face, in O₂, Nb₂B₂O₄ at 1.1 Å, O₂ at 2.2 Å", "AlInN₂'s indices are on its ordered cell's axes, and its (010) is the (10-10) face of its parent wurtzite"], "other_endings": [], "bonding": "shortest distance across 1.91 Å (Nb–N, the film's atom first); contacts within 1.17 times their covalent radii and 0.7 Å of both atoms' shortest: Nb–N 2.8 per nm² at 1.91–2.64 Å, O–In 5.7 per nm² at 2.17–2.28 Å", "structure": {"cell_A": [[3.288, 5.368, 0.0], [-9.864, 5.368, 0.0], [0.0, 0.0, 53.76]], "symbols": "In N Al N N Al N In In N Al N N Al N In In N Al N N Al N In In N Al N N Al N In In N Al N N Al N In In N Al N N Al N In In N Al N N Al N In In N Al N N Al N In In N Al N N Al N In In N Al N N Al N In In N Al N N Al N In In N Al N N Al N In In N Al N N Al N In In N Al N N Al N In In N Al N N Al N In In N Al N N Al N In O O Nb Nb B B O O O O O O O O Nb Nb B B O O O O O O O O Nb Nb B B O O O O O O O O Nb Nb B B O O O O O O O O Nb Nb B B O O O O O O O O Nb Nb B B O O O O O O O O Nb Nb B B O O O O O O O O Nb Nb B B O O O O O O O O Nb Nb B B O O O O O O O O Nb Nb B B O O O O O O O O Nb Nb B B O O O O O O O O Nb Nb B B O O O O O O", "substrate_atoms": 128, "positions_from_the_learned_potential_A": [[-6.58, 10.54, 7.03], [-6.58, 8.5, 6.87], [-4.93, 8.03, 7.65], [-4.93, 6.15, 7.89], [-4.93, 8.84, 9.42], [-8.22, 5.35, 9.63], [-6.58, 5.88, 10.45], [-6.58, 8.06, 10.51], [-6.58, 10.73, 12.54], [-6.58, 8.55, 12.62], [-4.93, 8.04, 13.49], [-4.93, 6.16, 13.64], [-4.93, 8.85, 15.18], [-8.22, 5.36, 15.33], [-6.58, 5.87, 16.2], [-6.58, 8.05, 16.28], [-6.58, 10.73, 18.3], [-6.58, 8.55, 18.38], [-4.93, 8.04, 19.25], [-4.93, 6.16, 19.4], [-4.93, 8.85, 20.94], [-8.22, 5.36, 21.1], [-6.58, 5.87, 21.96], [-6.58, 8.05, 22.04], [-6.58, 10.69, 24.02], [-6.59, 8.52, 24.13], [-4.91, 8.03, 24.94], [-4.84, 6.15, 25.13], [-5.01, 8.86, 26.59], [-8.26, 5.34, 26.83], [-6.57, 5.79, 27.3], [-6.54, 7.81, 27.56], [-6.58, 5.17, 7.03], [-3.29, 8.5, 6.87], [-1.64, 8.03, 7.65], [-1.65, 6.15, 7.89], [-4.93, 3.48, 9.42], [-4.93, 5.35, 9.63], [-3.29, 5.88, 10.45], [-3.29, 8.06, 10.51], [-6.58, 5.36, 12.54], [-3.29, 8.55, 12.62], [-1.64, 8.04, 13.49], [-1.64, 6.16, 13.64], [-4.93, 3.48, 15.18], [-4.93, 5.36, 15.33], [-3.29, 5.87, 16.2], [-3.29, 8.05, 16.28], [-6.58, 5.36, 18.3], [-3.29, 8.55, 18.38], [-1.64, 8.04, 19.25], [-1.64, 6.16, 19.4], [-4.93, 3.48, 20.94], [-4.93, 5.36, 21.1], [-3.29, 5.87, 21.96], [-3.29, 8.05, 22.04], [-6.57, 5.42, 24.1], [-3.28, 8.61, 24.12], [-1.69, 8.05, 24.99], [-1.73, 6.18, 25.18], [-4.92, 3.49, 26.75], [-4.86, 5.37, 26.88], [-3.31, 5.98, 28.02], [-3.4, 8.26, 27.77], [-0.0, 5.17, 7.03], [-0.0, 3.13, 6.87], [-8.22, 8.03, 7.65], [-8.22, 6.15, 7.89], [1.64, 3.48, 9.42], [1.64, 5.35, 9.63], [-0.0, 0.51, 10.45], [-0.0, 2.69, 10.51], [0.0, 5.36, 12.54], [-0.0, 3.18, 12.62], [-8.22, 8.04, 13.49], [-8.22, 6.16, 13.64], [1.64, 3.48, 15.18], [1.64, 5.36, 15.33], [-0.0, 0.5, 16.2], [-0.0, 2.68, 16.28], [0.0, 5.36, 18.3], [-0.0, 3.18, 18.38], [-8.22, 8.04, 19.25], [-8.22, 6.16, 19.4], [1.64, 3.48, 20.94], [1.64, 5.36, 21.1], [-0.0, 0.5, 21.96], [-0.0, 2.68, 22.04], [0.0, 5.43, 24.13], [0.01, 3.25, 24.13], [1.62, 2.67, 24.99], [-8.29, 6.18, 25.12], [1.65, 3.43, 26.78], [1.73, 5.3, 26.94], [0.11, 0.48, 27.97], [-0.1, 2.66, 27.73], [-3.29, 5.17, 7.03], [-3.29, 3.13, 6.87], [-1.64, 2.66, 7.65], [1.64, 6.15, 7.89], [-1.65, 3.48, 9.42], [-1.64, 5.35, 9.63], [-0.0, 5.88, 10.45], [-3.29, 2.69, 10.51], [-3.29, 5.36, 12.54], [-3.29, 3.18, 12.62], [-1.64, 2.67, 13.49], [1.64, 6.16, 13.64], [-1.64, 3.48, 15.18], [-1.64, 5.36, 15.33], [0.0, 5.87, 16.2], [-3.29, 2.68, 16.28], [-3.29, 5.36, 18.3], [-3.29, 3.18, 18.38], [-1.64, 2.67, 19.25], [1.64, 6.16, 19.4], [-1.64, 3.48, 20.94], [-1.64, 5.36, 21.1], [0.0, 5.87, 21.96], [-3.29, 2.68, 22.04], [-3.27, 5.32, 24.02], [-3.3, 3.14, 24.15], [-1.6, 2.67, 24.95], [1.74, 6.16, 25.19], [-1.68, 3.5, 26.63], [-1.7, 5.35, 26.91], [0.01, 5.77, 27.36], [-3.26, 2.42, 27.43], [-9.31, 5.64, 46.89], [1.5, 3.34, 46.89], [-4.84, 6.78, 45.8], [-7.9, 4.88, 45.8], [-5.35, 3.47, 45.94], [-7.4, 8.19, 45.94], [-3.52, 8.43, 45.99], [-5.93, 8.6, 45.99], [-5.64, 4.91, 45.94], [-7.1, 6.75, 45.94], [1.67, 3.3, 44.69], [-9.48, 5.68, 44.69], [-5.28, 7.03, 43.85], [-7.46, 4.64, 43.85], [-9.06, 5.49, 42.74], [-3.68, 6.18, 42.74], [-6.18, 7.5, 42.74], [-6.56, 4.17, 42.74], [-7.6, 7.02, 42.74], [-5.14, 4.64, 42.74], [-6.44, 8.93, 42.73], [-3.02, 8.1, 42.73], [-7.42, 4.64, 41.63], [-5.32, 7.03, 41.63], [-9.43, 5.69, 40.77], [1.62, 3.29, 40.77], [-4.94, 6.83, 39.66], [-7.8, 4.84, 39.66], [-5.36, 3.48, 39.66], [-7.38, 8.19, 39.66], [-3.49, 8.37, 39.66], [-5.96, 8.67, 39.66], [-5.61, 4.92, 39.66], [-7.13, 6.75, 39.66], [1.62, 3.3, 38.55], [-9.43, 5.68, 38.55], [-5.32, 7.03, 37.69], [-7.42, 4.64, 37.69], [-9.05, 5.49, 36.58], [-3.69, 6.18, 36.58], [-6.18, 7.5, 36.58], [-6.56, 4.16, 36.58], [-7.6, 7.03, 36.58], [-5.14, 4.64, 36.58], [-6.43, 8.94, 36.58], [-3.02, 8.09, 36.58], [-7.42, 4.64, 35.47], [-5.32, 7.03, 35.47], [-9.43, 5.69, 34.6], [1.62, 3.29, 34.6], [-4.92, 6.81, 33.47], [-7.81, 4.85, 33.48], [-5.39, 3.48, 33.54], [-7.35, 8.18, 33.54], [-3.5, 8.37, 33.49], [-5.95, 8.66, 33.48], [-5.62, 4.91, 33.5], [-7.12, 6.75, 33.5], [1.58, 3.27, 32.43], [-9.41, 5.68, 32.36], [-5.34, 6.99, 31.49], [-7.39, 4.67, 31.49], [-9.06, 5.47, 30.27], [-3.69, 6.14, 30.16], [-6.13, 7.53, 30.41], [-6.61, 4.17, 30.36], [-7.65, 7.07, 30.23], [-5.1, 4.61, 30.24], [-6.52, 8.96, 30.4], [-2.93, 8.08, 30.28], [-7.51, 4.47, 29.29], [-5.29, 7.23, 29.3], [-4.38, 2.96, 46.89], [-3.43, 6.02, 46.89], [0.09, 4.09, 45.8], [-2.97, 2.2, 45.8], [-0.41, 0.78, 45.94], [-2.46, 5.51, 45.94], [1.41, 5.74, 45.99], [-1.0, 5.92, 45.99], [-0.71, 2.23, 45.94], [-2.17, 4.06, 45.94], [-3.26, 5.98, 44.69], [-4.55, 2.99, 44.69], [-0.35, 4.34, 43.85], [-2.53, 1.95, 43.85], [-4.13, 2.8, 42.74], [1.25, 3.49, 42.74], [-1.25, 4.81, 42.74], [-1.63, 1.48, 42.74], [-2.67, 4.34, 42.74], [-0.21, 1.96, 42.74], [-1.5, 6.25, 42.73], [1.92, 5.42, 42.73], [-2.49, 1.95, 41.63], [-0.39, 4.34, 41.63], [-4.5, 3.0, 40.77], [-3.31, 5.98, 40.77], [-0.01, 4.14, 39.66], [-2.87, 2.15, 39.66], [-0.43, 0.79, 39.66], [-2.45, 5.51, 39.66], [1.44, 5.68, 39.66], [-1.03, 5.98, 39.66], [-0.68, 2.23, 39.66], [-2.2, 4.06, 39.66], [-3.31, 5.98, 38.55], [-4.5, 3.0, 38.55], [-0.39, 4.34, 37.69], [-2.49, 1.95, 37.69], [-4.12, 2.8, 36.58], [1.24, 3.49, 36.58], [-1.25, 4.82, 36.58], [-1.62, 1.48, 36.58], [-2.67, 4.34, 36.58], [-0.2, 1.95, 36.58], [-1.5, 6.26, 36.58], [1.91, 5.41, 36.58], [-2.49, 1.95, 35.47], [-0.39, 4.34, 35.47], [-4.5, 3.0, 34.6], [-3.31, 5.98, 34.6], [-0.03, 4.15, 33.54], [-2.85, 2.14, 33.55], [-0.42, 0.78, 33.48], [-2.47, 5.52, 33.47], [1.44, 5.67, 33.5], [-1.03, 5.99, 33.51], [-0.68, 2.22, 33.5], [-2.2, 4.07, 33.5], [-3.32, 5.99, 32.35], [-4.49, 3.01, 32.41], [-0.41, 4.39, 31.57], [-2.48, 1.92, 31.6], [-4.07, 2.78, 30.56], [1.2, 3.52, 30.57], [-1.22, 4.78, 30.37], [-1.64, 1.5, 30.45], [-2.67, 4.36, 30.37], [-0.21, 1.93, 30.43], [-1.47, 6.23, 30.27], [1.89, 5.42, 30.38], [-2.51, 2.09, 29.43], [-0.3, 4.17, 29.38]], "relaxed_positions_A": [[-6.58, 10.54, 7.03], [-6.58, 8.5, 6.87], [-4.93, 8.03, 7.65], [-4.93, 6.15, 7.89], [-4.93, 8.84, 9.42], [-8.22, 5.35, 9.63], [-6.58, 5.88, 10.45], [-6.58, 8.06, 10.51], [-6.58, 10.73, 12.54], [-6.58, 8.55, 12.62], [-4.93, 8.04, 13.49], [-4.93, 6.16, 13.64], [-4.93, 8.85, 15.18], [-8.22, 5.36, 15.33], [-6.58, 5.87, 16.2], [-6.58, 8.05, 16.28], [-6.58, 10.73, 18.3], [-6.58, 8.55, 18.38], [-4.93, 8.04, 19.25], [-4.93, 6.16, 19.4], [-4.93, 8.85, 20.94], [-8.22, 5.36, 21.1], [-6.58, 5.87, 21.96], [-6.58, 8.05, 22.04], [-6.58, 10.69, 24.03], [-6.57, 8.52, 24.14], [-4.9, 8.04, 24.97], [-4.82, 6.17, 25.11], [-5.05, 8.84, 26.64], [-8.32, 5.38, 26.81], [-6.56, 5.66, 27.32], [-6.51, 7.71, 27.66], [-6.58, 5.17, 7.03], [-3.29, 8.5, 6.87], [-1.64, 8.03, 7.65], [-1.65, 6.15, 7.89], [-4.93, 3.48, 9.42], [-4.93, 5.35, 9.63], [-3.29, 5.88, 10.45], [-3.29, 8.06, 10.51], [-6.58, 5.36, 12.54], [-3.29, 8.55, 12.62], [-1.64, 8.04, 13.49], [-1.64, 6.16, 13.64], [-4.93, 3.48, 15.18], [-4.93, 5.36, 15.33], [-3.29, 5.87, 16.2], [-3.29, 8.05, 16.28], [-6.58, 5.36, 18.3], [-3.29, 8.55, 18.38], [-1.64, 8.04, 19.25], [-1.64, 6.16, 19.4], [-4.93, 3.48, 20.94], [-4.93, 5.36, 21.1], [-3.29, 5.87, 21.96], [-3.29, 8.05, 22.04], [-6.56, 5.42, 24.11], [-3.27, 8.61, 24.14], [-1.68, 8.03, 25.0], [-1.71, 6.16, 25.18], [-4.84, 3.48, 26.74], [-4.84, 5.39, 26.81], [-3.34, 5.92, 28.06], [-3.35, 8.78, 27.84], [-0.0, 5.17, 7.03], [-0.0, 3.13, 6.87], [-8.22, 8.03, 7.65], [-8.22, 6.15, 7.89], [1.64, 3.48, 9.42], [1.64, 5.35, 9.63], [-0.0, 0.51, 10.45], [-0.0, 2.69, 10.51], [0.0, 5.36, 12.54], [0.0, 3.18, 12.62], [-8.22, 8.04, 13.49], [-8.22, 6.16, 13.64], [1.64, 3.48, 15.18], [1.64, 5.36, 15.33], [0.0, 0.5, 16.2], [0.0, 2.68, 16.28], [0.0, 5.36, 18.3], [0.0, 3.18, 18.38], [-8.22, 8.04, 19.25], [-8.22, 6.16, 19.4], [1.64, 3.48, 20.94], [1.64, 5.36, 21.1], [0.0, 0.5, 21.96], [0.0, 2.68, 22.04], [0.02, 5.42, 24.14], [0.02, 3.23, 24.15], [1.64, 2.68, 25.02], [-8.28, 6.18, 25.1], [1.7, 3.39, 26.82], [1.73, 5.29, 26.97], [0.07, 0.52, 27.95], [-0.08, 2.68, 27.77], [-3.29, 5.17, 7.03], [-3.29, 3.13, 6.87], [-1.64, 2.66, 7.65], [1.64, 6.15, 7.89], [-1.65, 3.48, 9.42], [-1.64, 5.35, 9.63], [-0.0, 5.88, 10.45], [-3.29, 2.69, 10.51], [-3.29, 5.36, 12.54], [-3.29, 3.18, 12.62], [-1.64, 2.67, 13.49], [1.64, 6.16, 13.64], [-1.64, 3.48, 15.18], [-1.64, 5.36, 15.33], [0.0, 5.87, 16.2], [-3.29, 2.68, 16.28], [-3.29, 5.36, 18.3], [-3.29, 3.18, 18.38], [-1.64, 2.67, 19.25], [1.64, 6.16, 19.4], [-1.64, 3.48, 20.94], [-1.64, 5.36, 21.1], [0.0, 5.87, 21.96], [-3.29, 2.68, 22.04], [-3.25, 5.31, 24.02], [-3.29, 3.13, 24.15], [-1.6, 2.65, 24.97], [1.73, 6.14, 25.2], [-1.68, 3.47, 26.65], [-1.63, 5.32, 26.88], [0.02, 5.72, 27.44], [-3.24, 2.36, 27.5], [-9.37, 5.65, 47.03], [1.45, 3.35, 47.03], [-4.9, 6.79, 45.93], [-7.95, 4.89, 45.93], [-5.4, 3.48, 46.08], [-7.45, 8.2, 46.08], [-3.58, 8.44, 46.13], [-5.98, 8.61, 46.13], [-5.7, 4.92, 46.07], [-7.15, 6.76, 46.08], [1.62, 3.31, 44.82], [-9.54, 5.69, 44.83], [-5.33, 7.04, 43.99], [-7.52, 4.64, 43.99], [-9.12, 5.5, 42.88], [-3.74, 6.18, 42.88], [-6.24, 7.51, 42.88], [-6.62, 4.18, 42.88], [-7.66, 7.03, 42.88], [-5.2, 4.65, 42.88], [-6.49, 8.94, 42.87], [-3.07, 8.11, 42.86], [-7.48, 4.65, 41.77], [-5.38, 7.04, 41.77], [-9.49, 5.7, 40.9], [1.57, 3.3, 40.9], [-5.0, 6.84, 39.8], [-7.86, 4.84, 39.8], [-5.42, 3.49, 39.8], [-7.43, 8.2, 39.8], [-3.55, 8.38, 39.8], [-6.02, 8.67, 39.8], [-5.67, 4.93, 39.8], [-7.19, 6.76, 39.8], [1.57, 3.31, 38.69], [-9.49, 5.69, 38.69], [-5.38, 7.04, 37.82], [-7.48, 4.65, 37.82], [-9.11, 5.5, 36.72], [-3.75, 6.19, 36.72], [-6.24, 7.51, 36.72], [-6.61, 4.17, 36.72], [-7.66, 7.04, 36.72], [-5.19, 4.65, 36.72], [-6.49, 8.95, 36.72], [-3.08, 8.1, 36.72], [-7.48, 4.65, 35.61], [-5.38, 7.04, 35.61], [-9.49, 5.7, 34.74], [1.57, 3.3, 34.74], [-4.96, 6.81, 33.55], [-7.85, 4.85, 33.64], [-5.45, 3.5, 33.68], [-7.4, 8.18, 33.69], [-3.55, 8.39, 33.64], [-6.02, 8.68, 33.64], [-5.68, 4.91, 33.65], [-7.21, 6.75, 33.65], [1.52, 3.3, 32.56], [-9.47, 5.68, 32.49], [-5.5, 7.05, 31.69], [-7.43, 4.65, 31.64], [-9.13, 5.47, 30.47], [-3.65, 6.12, 29.93], [-6.19, 7.53, 30.56], [-6.66, 4.18, 30.49], [-7.74, 7.09, 30.34], [-5.12, 4.61, 30.31], [-6.59, 8.97, 30.51], [-2.96, 8.09, 30.3], [-7.59, 4.53, 29.46], [-5.37, 7.21, 29.43], [-4.44, 2.97, 47.03], [-3.49, 6.03, 47.03], [0.03, 4.1, 45.93], [-3.02, 2.21, 45.93], [-0.47, 0.79, 46.08], [-2.52, 5.52, 46.08], [1.35, 5.75, 46.13], [-1.05, 5.93, 46.13], [-0.76, 2.24, 46.07], [-2.22, 4.07, 46.08], [-3.32, 5.99, 44.82], [-4.61, 3.0, 44.83], [-0.4, 4.35, 43.99], [-2.59, 1.96, 43.99], [-4.18, 2.81, 42.88], [1.2, 3.5, 42.88], [-1.3, 4.82, 42.88], [-1.68, 1.49, 42.88], [-2.72, 4.35, 42.88], [-0.26, 1.97, 42.88], [-1.56, 6.26, 42.87], [1.86, 5.43, 42.86], [-2.54, 1.96, 41.77], [-0.44, 4.35, 41.77], [-4.55, 3.01, 40.9], [-3.37, 5.99, 40.9], [-0.06, 4.15, 39.8], [-2.93, 2.16, 39.8], [-0.49, 0.8, 39.8], [-2.5, 5.52, 39.8], [1.38, 5.69, 39.8], [-1.08, 5.99, 39.8], [-0.73, 2.24, 39.8], [-2.25, 4.07, 39.8], [-3.37, 5.99, 38.69], [-4.55, 3.01, 38.69], [-0.44, 4.35, 37.82], [-2.54, 1.96, 37.82], [-4.17, 2.81, 36.72], [1.18, 3.5, 36.72], [-1.31, 4.83, 36.72], [-1.68, 1.49, 36.72], [-2.73, 4.35, 36.72], [-0.26, 1.96, 36.72], [-1.56, 6.27, 36.72], [1.86, 5.42, 36.72], [-2.54, 1.96, 35.61], [-0.44, 4.35, 35.61], [-4.55, 3.01, 34.74], [-3.37, 5.99, 34.74], [-0.09, 4.17, 33.67], [-2.91, 2.15, 33.68], [-0.47, 0.79, 33.63], [-2.55, 5.54, 33.59], [1.39, 5.68, 33.64], [-1.07, 6.0, 33.65], [-0.74, 2.23, 33.64], [-2.25, 4.08, 33.63], [-3.37, 6.01, 32.51], [-4.54, 3.01, 32.52], [-0.47, 4.4, 31.69], [-2.53, 1.93, 31.72], [-4.12, 2.81, 30.68], [1.15, 3.52, 30.7], [-1.25, 4.78, 30.49], [-1.71, 1.5, 30.56], [-2.7, 4.36, 30.46], [-0.26, 1.91, 30.54], [-1.51, 6.24, 30.32], [1.84, 5.42, 30.48], [-2.59, 2.11, 29.55], [-0.31, 4.14, 29.51]], "largest_force_eV_per_A": 0.093}, "run_times": ["structure search with the learned potential PET-MAD and D3 (272 atoms): 579 s on 16 vCPUs (Intel Xeon).", "r²SCAN+rVV10 potentials and edges of a bulk crystal in our DFT code, 2 runs (8 to 12 atoms): 5 to 6 s each on 16 vCPUs (AMD EPYC).", "HSE06 band edges of a bulk crystal in our DFT code, 2 runs (8 to 12 atoms): 9 to 11 s each on 16 vCPUs (AMD EPYC).", "r²SCAN+rVV10 relaxation of a slab in our DFT code, 3 runs (128 to 272 atoms): 169 to 1,746 s each on 16 vCPUs (Intel Xeon).", "r²SCAN+rVV10 single point of a slab in our DFT code, 3 runs (128 to 272 atoms): 64 to 315 s each on 16 vCPUs (Intel Xeon)."]}